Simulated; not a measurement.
{"title": "Diffusion of Mg through θ-TaN, as an interstitial", "series": ["Guests in θ-TaN, between the sites", "Mg in conducting nitrides, between the sites"], "method": "Plane-wave PAW DFT in our DFT code, in a neutral periodic cell of the ideal crystal, of fixed size, at 0 K, with no zero-point energy or spin–orbit coupling. The learned potential PET-OMat-S 1.0 proposed starting structures, and gives none of the values. r²SCAN relaxed them with quicker settings: a 2×2×2 k-mesh, a smearing of 0.2 eV, coarser grids, larger cores for a host's late metals, and plane waves that fade out around 390 eV. r²SCAN's energies are single points at those structures, on a 6×6×6 mesh (interpolated from a coarser one) with that cutoff at 510 eV and a search for lower electronic and magnetic states, and are extrapolated from a smearing of 0.1 eV to none. PBEsol, RPBE and optB86b-vdW gave single points on the coarse mesh, with spin only where r²SCAN has moments and with those structures stretched to each one's own lattice, and take r²SCAN's correction for the mesh. Tantalum has 13 valence electrons.", "search": "Since a low form had been set aside, a wider search let a displaced atom go about 5.7 Å from the guest, in place of 4.7. That one isn't kept. In the one that is, the potential found 9 forms and tried 61 paths between them. Over all the searches, r²SCAN made 30 relaxations, screened the saddles that could matter by single points, and made 14 climbing-image elastic bands, from bent starts. No saddle's vibrations were calculated. Forms in which a whole row of Ta has shifted were set aside, with their lower paths, as only a periodic cell has them. The search lets the guest push out a host atom that stays near, but adds no other defect to the ideal crystal. This is diffusion through the perfect lattice, while in a real film grain boundaries are often much faster.", "definitions": "The migration barrier is the highest saddle of the lowest path found on which the guest can travel without end, over the defect's lowest form. The highest saddle over the guest's own element is the solution energy plus the barrier. The guest comes from hexagonal close-packed Mg. A relaxation volume is by how much the defect would swell the crystal at a fixed shape (which the bulk modulus also assumes), and directions are on the conventional cell's three axes.", "known_errors": "Interstitials' barriers in compounds haven't been checked against measurements. In tests, a final mesh 1.6 times as dense moved 9 barriers by 0.01 eV on average (0.4% of their size, and 0.03 eV at most), and 21 vacancies' formation energies by 0.03 eV on average (1.4% of their size, and 0.13 eV at most). Cells of twice the size moved 14 barriers by 0.09 eV on average (3.0% of their size, and 0.39 eV at most), and 12 vacancies' formation energies by 0.07 eV on average (2.3% of their size, and 0.29 eV at most). VASP in our DFT code's place moved 7 barriers by 0.01 eV on average (0.3% of their size, and 0.02 eV at most), and 4 vacancies' formation energies by 0.01 eV on average (0.3% of their size, and 0.02 eV at most). The search can miss a lower path or form. Of 53 routes that a test searched again, twice as hard and with other potentials, 4 ended with a saddle or a resting form over 0.1 eV lower, and 2 with one that much higher, by up to 23% of the barrier. ", "host": {"name": "θ-TaN", "structure": "WC type", "space_group": "P-6m2 (187)", "r²SCAN lattice constants, Å": [2.936, 2.936, 2.885], "r²SCAN bulk modulus, GPa": 357, "supercell": "128 sites, at least 11.54 Å from their images", "formation energy, eV per atom": {"r²SCAN": -1.33, "PBEsol": -1.33, "RPBE": -0.94, "optB86b-vdW": -1.33}, "r²SCAN mean Bader charges, e": {"Ta": 1.66, "N": -1.66}, "r²SCAN chemical potentials, in eV from the pure elements'": {"Ta-rich": {"Ta": 0.0, "N": -2.65}, "N-rich": {"Ta": -2.65, "N": 0.0}}}, "values": {"migration barrier, eV": {"r²SCAN": 3.1, "PBEsol": 3.05, "RPBE": 2.6, "optB86b-vdW": 2.97}, "solution energy, eV": {"r²SCAN": 10.13, "PBEsol": 10.06, "RPBE": 9.95, "optB86b-vdW": 9.84}, "highest saddle over the guest's own element, eV": {"r²SCAN": 13.23, "PBEsol": 13.11, "RPBE": 12.55, "optB86b-vdW": 12.81}, "directions": "That barrier is for travel within the (0 0 1) plane or any equivalent.", "migration barrier in all three dimensions (an upper bound), eV": {"r²SCAN": 4.69, "PBEsol": 4.62, "RPBE": 4.26, "optB86b-vdW": 4.54}, "agreement": "r²SCAN, PBEsol, RPBE and optB86b-vdW put the migration barrier from 2.60 to 3.10 eV, a spread of 16% of r²SCAN's value."}, "rates": {"about": "Each is log₁₀ of a rate in s⁻¹, as ν exp(−E/kT) with that functional's energy. ν is 4.8 THz, the frequency in a sine-shaped well of the limiting hop's r²SCAN height, length and mass. That leaves out the entropy and the number of equivalent hops, which can add two or more decades, and an error of 0.1 eV is 0.75 decades at 400 °C.", "one interstitial's passages over the highest saddle": {"100 °C": {"r²SCAN": -29.2, "PBEsol": -28.5, "RPBE": -22.4, "optB86b-vdW": -27.5}, "400 °C": {"r²SCAN": -10.5, "PBEsol": -10.2, "RPBE": -6.8, "optB86b-vdW": -9.6}, "800 °C": {"r²SCAN": -1.9, "PBEsol": -1.7, "RPBE": 0.5, "optB86b-vdW": -1.3}}}, "the lowest form, in r²SCAN": {"form": "The guest lies off the sites, 1.69 Å from the nearest.", "guest's nearest atoms' distances, Å": {"N": [1.84, 1.84, 1.84], "Ta": [2.37, 2.37, 2.37, 2.37, 2.37, 2.37]}, "guest's moment, μB": 0.0, "relaxation volume, Å³": 14.7, "atoms around the guest (x y z from it, Å)": "N 0.00 -1.84 0.00; N -1.60 0.92 0.00; N 1.60 0.92 0.00; Ta 1.57 -0.90 1.53; Ta 0.00 1.81 1.53; Ta -1.57 -0.90 1.53; Ta 0.00 1.81 -1.53; Ta -1.57 -0.90 -1.53; Ta 1.57 -0.90 -1.53; N 0.00 -1.71 2.91; N -1.48 0.86 2.91; N 1.48 0.86 2.91; N 0.00 -1.71 -2.91; N -1.48 0.86 -2.91; N 1.48 0.86 -2.91; N 2.95 -1.70 0.00; N -2.95 -1.70 0.00; N 0.00 3.41 0.00"}, "the highest saddle, in r²SCAN": {"on a hop in which": "the guest moves 1.86 Å, an atom of Ta moves 1.45 Å and an atom of Ta moves 1.02 Å", "guest's nearest atoms' distances, Å": {"N": [1.82, 1.82], "Ta": [2.3, 2.31]}, "guest's Bader charge, e": 1.53, "guest's Bader volume, Å³": 4.1, "guest's moment, μB": 0.0, "relaxation volume, Å³": 22.0, "atoms around the guest (x y z from it, Å)": "N -0.80 -1.50 0.65; N 0.90 1.44 0.65; Ta 1.13 -0.65 -1.90; Ta 0.90 -0.52 2.07; N -2.09 1.21 0.47; Ta -0.68 2.16 -1.01; Ta -2.21 -0.49 -1.01; N 2.35 -1.36 0.62; Ta -2.13 -0.50 1.95; Ta -0.63 2.10 1.95; N -0.78 -1.32 -2.52; N 0.76 1.33 -2.52; Ta -0.64 -2.99 -0.96; Ta 2.27 2.05 -0.96; N -2.16 1.25 -2.42"}, "path": {"about": "Energies here are r²SCAN's with the quicker settings, over form A, which is the lowest with the final ones. These hops can be repeated without end, and each round advances the guest by 2.54 Å along [1 2 0] on average.", "forms": {"A": {"energy, eV": 0.0, "form": "The guest lies off the sites, 1.69 Å from the nearest."}, "B": {"energy, eV": 1.31, "form": "The guest is on a site of Ta, 0.69 Å from its centre. Empty or shared site: Ta (3.6 Å from the guest). An atom of Ta (2.2 Å from the guest) lies off the sites, 2.0 Å from an atom of N. An atom of Ta (4.6 Å from the guest) lies off the sites, 1.93 Å from an atom of N."}}, "hops": [{"from": "A", "to": "B", "in which": "the guest moves 1.86 Å, an atom of Ta moves 1.45 Å and an atom of Ta moves 1.02 Å", "top, eV": 3.16}, {"from": "B", "to": "A", "in which": "the guest moves 1.86 Å, an atom of Ta moves 1.45 Å and an atom of Ta moves 1.02 Å", "top, eV": 3.16}]}, "run_times": ["r²SCAN relaxation of the perfect supercell, in our DFT code (128 atoms): 56 s on 16 vCPUs (AMD EPYC).", "r²SCAN single points at the full cutoff, on the fine mesh with a search for lower electronic states, and on the coarse mesh, in our DFT code (128 atoms): 532 s on 16 vCPUs (AMD EPYC).", "single points in PBEsol, RPBE, optB86b-vdW, in our DFT code (128 atoms): 117 s on 8 vCPUs (AMD EPYC).", "relaxations of a reference crystal or molecule in each functional, in our DFT code, 8 runs (1 to 2 atoms): 5 to 23 s each on 8 vCPUs (AMD EPYC).", "a search for forms and paths with the learned potential PET-OMat-S 1.0, which only proposes structures, 2 runs (129 atoms): 1,459 to 1,687 s each on 8 vCPUs (AMD EPYC, Intel Xeon).", "a stretch of the search for the lowest path, which is many r²SCAN relaxations and elastic bands, in our DFT code, 7 runs (129 atoms): 1,259 to 3,974 s each on 16 vCPUs (AMD EPYC, Intel Xeon).", "a stretch of the search for the lowest path, which is many r²SCAN relaxations and elastic bands, in our DFT code: 2 s on one H100.", "r²SCAN single points at the full cutoff, on the fine mesh with a search for lower electronic states, and on the coarse mesh, in our DFT code, 3 runs (129 atoms): 37 to 41 s each on one H100.", "single points in PBEsol, RPBE, optB86b-vdW, in our DFT code (129 atoms): 22 s on one H100."]}